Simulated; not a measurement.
{"material": "I4/m Zr₅Te₄(110) on F-43m GaAs(110)", "family": "metals on semiconductors and insulators", "design": {"substrate": "GaAs", "film": "Zr5Te4", "fit": 1}, "method": "One abrupt interface between two stoichiometric slabs in vacuum, at 0 K, with the film strained to the substrate. Indices are on the axes of each space group's standard setting. Each crystal was relaxed beforehand in r²SCAN+rVV10 in VASP. The learned potential PET-MAD ranked its faces and endings, and with D3 chose the arrangement, and but for magnetic metals and some other magnets set the film's thinning and inner displacements and each slab's far face, which DFT holds as they are. r²SCAN+rVV10 in our DFT code (PAW, 480 eV, dipole correction) relaxed up to 6 Å on each side of the interface, and the same atoms of each slab alone, for up to three pairs of endings. The values are those of the pair with the highest work of separation less the cost of its two cuts, which is the potential's less what the bare slabs gain in DFT. Band edges are those of the unstrained bulk crystals in HSE06, plus any spin–orbit shift from r²SCAN in VASP, lined up by the atoms' potentials in each slab's middle, and followed to the interface along any field there.", "check_against_measurements": {"summary": "The barriers were compared with published measurements on 249 pairs, whatever face was measured and with a pair's two barriers related by its measured gap, and were 0.45 eV off for electrons and 0.53 for holes (root mean square), with the largest misses on wide gaps. Their differences between two substrates under one metal beat predicting none, though for electrons only narrowly without the gaps of over 5 eV, but those between two metals on one substrate didn't: they were 0.44 eV off against 0.38, though 70% of those measured at 0.2 eV or more had the right sign. The works were compared with those of 62 pairs, mostly from liquid drops on ceramics or glass and then raised by 28% (the median by which the solid metals' calculated surface energies exceed their liquids' measured surface tensions), and were 0.76 J/m² too high on average, most of all on nitrides, SiC and diamond, and their differences were worse than predicting none (1.04 against 0.54 J/m²). The dipole is unchecked. Where two metals' barriers were calculated to differ by 0.65 eV or more, the measured difference was typically a third of that, so a ranking of metals is the calculation's, and may not hold in real contacts. The 25 electron barriers that were calculated at 0.6 eV or less, with 1.5 eV or more for holes, were 0.5 eV too low on average. About a fifth of the library was added after this comparison: most of its magnets, ordered alloys and semimetals, every crystal of over 24 atoms, and those with Pr, Nd or a noble gas. Eleven electron barriers with those metals, seven of them Cr's, were then 0.77 eV off, or 0.43 without Cr on BN, which was 2.2 eV too low. Three more were stopped unfinished.", "properties": {"electron barrier": {"bar": "missed, with an error in a change of substrate of 0.63 eV, against a bar of 0.40 and 1.31 for predicting no change", "least_change_taken_as_resolved": "0.65 eV"}, "hole barrier": {"bar": "missed, with an error in a change of substrate of 0.80 eV, against a bar of 0.40 and 1.71 for predicting no change", "least_change_taken_as_resolved": "0.8 eV"}}, "failed": {"a barrier's change between two metals on one substrate": "an error of 0.44 eV, against a bar of 0.40 and 0.38 for predicting no change", "work of separation": "an error in a change of 1.04 J/m², against a bar of 0.45 and 0.54 for predicting no change"}}, "known_limit": "Against measurements of liquid metals on crystals with a gap, this method's works of separation did worse than predicting no change. They are those of ideal, clean faces, and can be many times the measured ones, above all on diamond, SiC and nitrides. Our DFT code often warns that a k-mesh, which is shifted off Γ, lacks the crystal's symmetry. For 107 bulk crystals with that warning, the HSE06 gaps were within 0.1 eV of VASP's. Its effect on the slabs is untested.", "warnings": ["Nothing tests how far the two crystals would react in time, or whether this interface could be grown. Other faces, endings or oxygen contents can give very different values."], "substrate": {"formula": "GaAs", "space_group": "F-43m", "lattice_lengths_A": [5.65, 5.65, 5.65], "face": "(110)", "cells_in_the_ending": 1, "outer_planes_before_relaxing": "GaAs, GaAs at 2.0 Å", "on_the_relaxed_bare_face": "each element's outermost atom lies at a depth of 0.0 Å for As and 0.7 Å for Ga", "hse06_gap_eV": 1.31, "r2scan_rvv10_gap_without_spin_orbit_coupling_eV": 1.02, "spin_orbit_coupling_included": true, "bare_ionisation_energy_eV": 5.17, "bare_electron_affinity_eV": 3.86}, "film": {"formula": "Zr5Te4", "space_group": "I4/m", "lattice_lengths_A": [10.804, 10.804, 3.87], "face": "(110)", "cells_in_the_ending": 1, "outer_planes_before_relaxing": "ZrTe, Te at 0.8 Å, Zr at 2.1 Å, Zr at 2.5 Å", "on_the_relaxed_bare_face": "each element's outermost atom lies at a depth of 0.0 Å for Te and 0.4 Å for Zr", "note": "The lattice lengths are the unstrained crystal's, and the bare levels the strained film's.", "bare_work_function_eV": 3.66}, "fit": "3 cells of Zr₅Te₄(110) on 4 of GaAs(110), with [1-13] along [1-1-1], in 90.3 Å² and 150 atoms; the film is strained by +4.6% and −2.7% in the plane and −0.2% along its normal", "values": {"electron_barrier_eV": 0.7, "hole_barrier_eV": 0.61, "work_of_separation_J_per_m2": 0.65, "shortest_distance_across_A": 2.75, "interface_dipole_eV": -0.9}, "standard_errors": {}, "definitions": {"electron_barrier_eV": "The substrate's conduction edge less the Fermi level.", "hole_barrier_eV": "The Fermi level less the substrate's valence edge.", "work_of_separation_J_per_m2": "The energy to part the interface into two relaxed slabs, with the film still strained.", "shortest_distance_across_A": "The shortest distance between an atom of the substrate and one of the film.", "interface_dipole_eV": "How far joining raises the film's levels against the substrate's, from where a common vacuum level puts them."}, "search": ["the learned potential PET-MAD, with D3's dispersion, relaxed 32 placings, and has a work of separation of 0.67 J/m² for this one", "GaAs ends, before relaxing and in one cell of its face, in GaAs, GaAs at 2.0 Å", "Zr₅Te₄ ends, before relaxing and in one cell of its face, in ZrTe, Te at 0.8 Å, Zr at 2.1 Å, Zr at 2.5 Å"], "other_endings": [], "bonding": "shortest distance across 2.75 Å (Zr–As, the film's atom first); contacts within 1.17 times their covalent radii and 0.7 Å of both atoms' shortest: Zr–As 3.3 per nm² at 2.75–3.07 Å, Zr–Ga 1.1 per nm² at 2.86 Å, Te–Ga 1.1 per nm² at 3.02 Å", "structure": {"cell_A": [[7.99, 5.65, 0.0], [-7.99, 5.65, 0.0], [0.0, 0.0, 51.2]], "symbols": "Ga As Ga As Ga As Ga As Ga As Ga As Ga As Ga As Ga As Ga As Ga As Ga As Ga As Ga As Ga As Ga As Ga As Ga As Ga As Ga As Ga As Ga As Ga As Ga As Ga As Ga As Ga As Ga As Ga As Ga As Ga As Ga As Ga As Ga As Ga As Ga As Ga As Ga As Ga As Ga As Ga As Ga As Ga As Ga As Ga As Ga As Ga As Ga As Te Zr Te Zr Zr Zr Te Zr Te Te Zr Te Zr Zr Zr Te Zr Te Te Zr Te Zr Zr Zr Te Zr Te Te Zr Te Zr Zr Zr Te Zr Te Te Zr Te Zr Zr Zr Te Zr Te Te Zr Te Zr Zr Zr Te Zr Te", "substrate_atoms": 96, "positions_from_the_learned_potential_A": [[-2.0, 8.07, 7.53], [-4.0, 6.88, 6.86], [-4.0, 5.66, 9.02], [5.99, 4.25, 9.12], [-2.0, 8.46, 11.11], [-4.0, 7.04, 11.08], [-3.99, 5.65, 13.1], [5.99, 4.24, 13.1], [-2.0, 8.47, 15.09], [-3.99, 7.06, 15.09], [-3.99, 5.65, 17.09], [5.99, 4.24, 17.09], [-2.0, 8.47, 19.09], [-3.99, 7.06, 19.09], [-3.99, 5.65, 21.09], [5.99, 4.24, 21.09], [-2.0, 8.47, 23.08], [-3.99, 7.06, 23.08], [-3.98, 5.67, 25.09], [5.99, 4.25, 25.09], [-1.98, 8.5, 27.1], [-4.0, 7.11, 27.09], [-4.09, 5.35, 28.77], [-1.93, 9.74, 29.27], [1.99, 2.42, 7.53], [-0.01, 1.23, 6.86], [-0.0, 0.01, 9.02], [1.99, 4.25, 9.12], [2.0, 2.81, 11.11], [-0.0, 1.39, 11.08], [0.0, 0.0, 13.1], [2.0, 4.24, 13.1], [2.0, 2.82, 15.09], [-0.0, 1.41, 15.09], [0.0, 0.0, 17.09], [2.0, 4.24, 17.09], [2.0, 2.82, 19.09], [0.0, 1.41, 19.09], [-0.0, 0.0, 21.09], [2.0, 4.24, 21.09], [2.0, 2.82, 23.08], [-0.0, 1.41, 23.08], [0.01, 11.29, 25.08], [2.0, 4.24, 25.07], [1.93, 2.82, 27.05], [0.01, 1.33, 27.11], [0.05, 0.15, 29.3], [1.92, 4.0, 29.21], [1.99, 8.07, 7.53], [-0.01, 6.88, 6.86], [-0.0, 5.66, 9.02], [-6.0, 4.25, 9.12], [2.0, 8.46, 11.11], [-0.0, 7.04, 11.08], [0.0, 5.65, 13.1], [-5.99, 4.24, 13.1], [2.0, 8.47, 15.09], [-0.0, 7.06, 15.09], [-0.0, 5.65, 17.09], [2.0, 9.89, 17.09], [2.0, 8.47, 19.09], [0.0, 7.06, 19.09], [-0.0, 5.65, 21.09], [2.0, 9.89, 21.09], [2.0, 8.47, 23.08], [0.0, 7.06, 23.08], [-0.01, 5.64, 25.05], [-5.97, 4.24, 25.07], [2.01, 8.58, 27.14], [0.03, 7.13, 27.03], [0.05, 5.35, 28.62], [1.91, 9.76, 29.25], [-2.0, 2.42, 7.53], [3.99, 6.88, 6.86], [3.99, 5.66, 9.02], [-2.0, 4.25, 9.12], [-2.0, 2.81, 11.11], [3.99, 7.04, 11.08], [3.99, 5.65, 13.1], [-2.0, 4.24, 13.1], [-2.0, 2.82, 15.09], [3.99, 7.06, 15.09], [3.99, 5.65, 17.09], [-2.0, 4.24, 17.09], [-2.0, 2.82, 19.09], [3.99, 7.06, 19.09], [3.99, 5.65, 21.09], [-2.0, 4.24, 21.09], [-2.0, 2.82, 23.08], [3.99, 7.06, 23.08], [3.98, 5.67, 25.08], [-2.01, 4.22, 25.1], [-1.96, 2.72, 27.06], [3.97, 7.05, 27.12], [3.95, 5.23, 28.73], [-1.97, 4.13, 29.1], [-0.64, 4.47, 44.34], [5.16, 4.47, 43.95], [2.98, 2.59, 43.54], [0.27, 2.59, 42.3], [5.66, 6.36, 41.73], [3.02, 4.48, 41.3], [0.32, 4.46, 40.05], [-1.85, 2.59, 39.35], [-4.11, 8.25, 39.25], [-0.56, 2.56, 36.71], [-2.82, 8.22, 36.61], [2.99, 4.44, 35.9], [0.23, 4.45, 34.62], [-2.32, 2.51, 34.2], [3.0, 2.51, 33.71], [0.29, 2.52, 32.4], [-1.88, 4.37, 31.82], [3.83, 4.51, 31.88], [-0.64, 8.24, 44.34], [-2.83, 2.59, 43.95], [2.98, 6.36, 43.54], [0.27, 6.35, 42.3], [-2.33, 4.47, 41.73], [3.02, 8.24, 41.3], [0.32, 8.23, 40.05], [-1.85, 6.36, 39.35], [3.88, 6.37, 39.25], [-0.56, 6.33, 36.71], [5.17, 6.33, 36.61], [3.01, 8.25, 35.93], [0.27, 8.19, 34.67], [-2.36, 6.35, 34.2], [2.93, 6.4, 33.75], [0.23, 6.36, 32.37], [-1.88, 8.39, 31.76], [3.95, 8.12, 31.66], [-0.64, 0.7, 44.34], [-2.83, 6.36, 43.95], [-5.01, 4.48, 43.54], [0.27, 10.12, 42.3], [-2.33, 8.24, 41.73], [-4.97, 6.36, 41.3], [0.32, 0.7, 40.05], [6.14, 4.47, 39.35], [-4.11, 4.48, 39.25], [-0.56, 10.1, 36.71], [-2.82, 4.45, 36.61], [-4.98, 6.31, 35.92], [0.3, 0.7, 34.67], [5.7, 4.49, 34.21], [-4.87, 4.45, 33.66], [0.37, 10.09, 32.5], [6.25, 6.17, 31.51], [-4.05, 6.39, 31.58]], "relaxed_positions_A": [[-2.0, 8.07, 7.53], [-4.0, 6.88, 6.86], [-4.0, 5.66, 9.02], [5.99, 4.25, 9.12], [-2.0, 8.46, 11.11], [-4.0, 7.04, 11.08], [-3.99, 5.65, 13.1], [5.99, 4.24, 13.1], [-2.0, 8.47, 15.09], [-3.99, 7.06, 15.09], [-3.99, 5.65, 17.09], [5.99, 4.24, 17.09], [-2.0, 8.47, 19.09], [-3.99, 7.06, 19.09], [-3.99, 5.65, 21.09], [5.99, 4.24, 21.09], [-2.0, 8.47, 23.08], [-3.99, 7.06, 23.08], [-3.99, 5.66, 25.09], [5.99, 4.25, 25.09], [-1.98, 8.5, 27.1], [-4.0, 7.11, 27.09], [-4.09, 5.35, 28.77], [-1.96, 9.72, 29.28], [1.99, 2.42, 7.53], [-0.01, 1.23, 6.86], [-0.0, 0.01, 9.02], [1.99, 4.25, 9.12], [2.0, 2.81, 11.11], [-0.0, 1.39, 11.08], [0.0, 0.0, 13.1], [2.0, 4.24, 13.1], [2.0, 2.82, 15.09], [0.0, 1.41, 15.09], [0.0, 0.0, 17.09], [2.0, 4.24, 17.09], [2.0, 2.82, 19.09], [0.0, 1.41, 19.09], [0.0, 0.0, 21.09], [2.0, 4.24, 21.09], [2.0, 2.82, 23.08], [0.0, 1.41, 23.08], [0.01, 11.29, 25.08], [2.0, 4.23, 25.07], [1.94, 2.82, 27.07], [0.01, 1.33, 27.11], [0.04, 0.15, 29.32], [1.92, 4.02, 29.22], [1.99, 8.07, 7.53], [-0.01, 6.88, 6.86], [-0.0, 5.66, 9.02], [-6.0, 4.25, 9.12], [2.0, 8.46, 11.11], [-0.0, 7.04, 11.08], [0.0, 5.65, 13.1], [-5.99, 4.24, 13.1], [2.0, 8.47, 15.09], [0.0, 7.06, 15.09], [0.0, 5.65, 17.09], [2.0, 9.89, 17.09], [2.0, 8.47, 19.09], [0.0, 7.06, 19.09], [0.0, 5.65, 21.09], [2.0, 9.89, 21.09], [2.0, 8.47, 23.08], [0.0, 7.06, 23.08], [-0.01, 5.63, 25.05], [-5.97, 4.24, 25.07], [2.01, 8.59, 27.14], [0.04, 7.14, 27.01], [0.06, 5.37, 28.6], [1.9, 9.75, 29.24], [-2.0, 2.42, 7.53], [3.99, 6.88, 6.86], [3.99, 5.66, 9.02], [-2.0, 4.25, 9.12], [-2.0, 2.81, 11.11], [3.99, 7.04, 11.08], [3.99, 5.65, 13.1], [-2.0, 4.24, 13.1], [-2.0, 2.82, 15.09], [3.99, 7.06, 15.09], [3.99, 5.65, 17.09], [-2.0, 4.24, 17.09], [-2.0, 2.82, 19.09], [3.99, 7.06, 19.09], [3.99, 5.65, 21.09], [-2.0, 4.24, 21.09], [-2.0, 2.82, 23.08], [3.99, 7.06, 23.08], [3.99, 5.66, 25.08], [-2.01, 4.22, 25.1], [-1.95, 2.73, 27.07], [3.98, 7.06, 27.11], [3.94, 5.24, 28.73], [-1.97, 4.16, 29.09], [-0.63, 4.44, 44.35], [5.17, 4.44, 43.96], [2.99, 2.56, 43.55], [0.28, 2.55, 42.31], [5.67, 6.33, 41.75], [3.03, 4.45, 41.31], [0.33, 4.43, 40.07], [-1.84, 2.56, 39.36], [-4.1, 8.22, 39.27], [-0.55, 2.53, 36.72], [-2.81, 8.19, 36.62], [3.0, 4.42, 35.94], [0.28, 4.42, 34.63], [-2.32, 2.49, 34.19], [2.95, 2.5, 33.73], [0.27, 2.5, 32.4], [-1.87, 4.4, 31.83], [3.84, 4.47, 31.88], [-0.63, 8.21, 44.35], [-2.82, 2.56, 43.96], [2.99, 6.33, 43.55], [0.28, 6.32, 42.31], [-2.32, 4.44, 41.75], [3.03, 8.21, 41.31], [0.33, 8.2, 40.07], [-1.84, 6.33, 39.36], [3.89, 6.34, 39.27], [-0.55, 6.3, 36.72], [5.18, 6.3, 36.62], [3.02, 8.22, 35.96], [0.33, 8.17, 34.67], [-2.34, 6.33, 34.19], [2.93, 6.37, 33.77], [0.25, 6.34, 32.38], [-1.88, 8.3, 31.74], [3.95, 8.08, 31.64], [-0.63, 0.67, 44.35], [-2.82, 6.33, 43.96], [-5.0, 4.45, 43.55], [0.28, 10.09, 42.31], [-2.32, 8.21, 41.75], [-4.96, 6.33, 41.31], [0.33, 0.66, 40.07], [6.14, 4.44, 39.36], [-4.1, 4.45, 39.27], [-0.55, 10.07, 36.72], [-2.81, 4.42, 36.62], [-4.97, 6.28, 35.93], [0.32, 0.66, 34.65], [5.68, 4.44, 34.21], [-4.95, 4.39, 33.67], [0.35, 10.05, 32.48], [6.25, 6.15, 31.53], [-4.1, 6.36, 31.62]], "largest_force_eV_per_A": 0.058}, "run_times": ["structure search with the learned potential PET-MAD and D3 (150 atoms): 265 s on 16 vCPUs (AMD EPYC).", "r²SCAN+rVV10 potentials and edges of a bulk crystal in our DFT code (2 atoms): 9 s on 16 vCPUs (Intel Xeon).", "HSE06 band edges of a bulk crystal in our DFT code (2 atoms): 11 s on 16 vCPUs (Intel Xeon).", "r²SCAN+rVV10 relaxation of a slab in our DFT code, 3 runs (54 to 150 atoms): 48 to 634 s each on 16 vCPUs (AMD EPYC, Intel Xeon).", "r²SCAN+rVV10 single point of a slab in our DFT code (150 atoms): 205 s on 60 vCPUs (AMD EPYC).", "r²SCAN+rVV10 single point of a slab in our DFT code, 2 runs (54 to 96 atoms): 59 to 141 s each on 16 vCPUs (AMD EPYC)."]}